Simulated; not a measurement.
{"subject": "Diffusion of O along the coincidence interface of Cu(111) with Al-terminated α-Al2O3(0001)", "series": ["Solutes and the host's own atoms diffusing along the coincidence interface of Cu(111) with Al-terminated α-Al2O3(0001), in which the moving element changes", "Diffusion of O along interfaces of Cu (fcc), in which the liner or cap changes"], "method": "Plane-wave PAW r²SCAN, at a cutoff of 540 eV, with no spin–orbit coupling, zero-point energy, tunnelling or entropy. The periodic cell has 175 sites and one defect, 9.1 Å from its images. Its size is fixed, as are the atoms at its second interface, 15.0 Å away through the Cu and 10.1 Å on the other side. The perfect crystal's cell has 108 sites, and meshes that are about as dense. A learned potential proposed the defect's forms and the hops between them, some of several atoms at once, from 4.5 Å into the Cu, where heights are negative, to 1.0 Å beyond the interface. The guest wasn't tried on the sites of the Al2O3 or inside that, where it may lie lower. An optimiser of ours then relaxed on r²SCAN's forces the forms that might be lowest, and the forms and saddles of the lowest routes, aiming at 0.03 eV/Å, on 6 k-points and with a Gaussian smearing of 0.25 eV. Those runs had no spin. Hops in which atoms pass from site to site in a ring round the cell were left out. Each relaxed hop was traced from end to end, in steps that move no atom by more than about 1 Å, so a short one may have no points but its ends and its top. No frequencies were calculated. Each energy is a single point on 33 k-points, with a search for lower electronic states, extrapolated from a smearing of 0.15 eV. There the program solves a few k-points and interpolates to the rest, and the search's trials take a coarser mesh. The other methods are such single points on r²SCAN's deciding structures, on 33 k-points, scaled to their own volume of Cu: PBEsol (510 eV, lengths × 0.9964) and RPBE (510 eV, lengths × 1.0269). Lengths, charges and moments are r²SCAN's. A route is a chain of hops that carries O on without end, at least partly along the named direction, and its migration barrier is its highest point over that defect's lowest form. Each activation energy counts from the lowest state in its own cell, so where the interface binds the mover it can have a higher one than the crystal and still carry more. An activation energy adds the cost of forming that defect from the lowest state of O in the same cell, with the host's atoms taken from or given to the perfect crystal. O was made to travel only as an interstitial.", "known_errors": "In random cases without a gap, a second search, twice as hard and on another potential, changed the easiest direction's value by 0.03 eV on average (2% of the mean value), and by over 0.1 eV in 4 of 32, and the other direction's by 0.02 eV on average (1% of the mean value), and by over 0.1 eV in 3 of 32. In tests, mostly of metals' grain boundaries, a new search in a cell of about twice the area changed the easiest direction's value by 0.15 eV on average (8% of the mean value), and by over 0.1 eV in 7 of 12, and the other direction's by 0.13 eV on average (6% of the mean value), and by over 0.1 eV in 3 of 11. One ordered boundary or interface at 0 K isn't a real one, which is more disordered and has many routes.", "lab_check": "This sort missed its lab check, of activation energies along wires' interfaces. Differences between liners or caps were off by 0.39 eV, or 128% of their measured size. Real liners and caps are often amorphous, and ours are crystals.", "clean_interface": {"method": "r²SCAN", "surface_cells_of_wire_and_partner": [13, 4], "angle_between_their_shortest_lattice_vectors_deg": 13.9, "wire_strain_percent": 0, "partner_principal_strains_percent": [-4.2, -4.2], "wire_thickness_A": 15.0, "partner_thickness_A": 10.1, "wire_atoms_in_a_full_layer": 13, "wire_atoms_added_at_the_interface": 4, "wires_outer_layers": [{"atoms": 4, "spacing_from_the_partners_first_layer_A": 0.79}, {"atoms": 13, "spacing_from_the_partners_first_layer_A": 2.64}], "pairs_across_the_interface": {"Cu-Al": {"shortest_A": 2.63, "within_3.04_A": {"pairs_per_nm2": 30.6, "mean_A": 2.77}}, "Cu-O": {"shortest_A": 2.0, "within_2.38_A": {"pairs_per_nm2": 16.7, "mean_A": 2.08}}}, "work_of_parting_one_layer_within_the_wire_J_m2": 2.94, "found_by": "learned potentials' searches over translations and the number of the wire's atoms, with the lowest forms relaxed in r²SCAN. The orientation and termination were chosen, and the interface was kept sharp."}, "in_the_perfect_crystal": [{"defect": "O on a site", "searched": {"PET-MAD": {"starts": 5, "forms": 1}, "r²SCAN": {"forms": 1}}, "forms": [{"form": "A", "O": {"neighbours_A": {"Cu": [2.0, 2.0, 2.0, 2.0]}, "next_atom_beyond_those_A": 2.66, "Voronoi_volume_A3": 10.8, "from_the_nearest_Cu_site_A": 0.98, "Bader_charge_e": -1.06}, "over_the_lowest_form_eV": {"r²SCAN": 0.0}}], "lowest_form_over_the_lowest_state_of_O_here_eV": {"r²SCAN": 0.28, "PBEsol": 0.25, "RPBE": 0.21}}, {"defect": "O as an interstitial", "searched": {"PET-MAD": {"starts": 23, "forms": 2, "paths": 8}, "r²SCAN": {"forms": 2, "paths": 1}}, "forms": [{"form": "A", "O": {"neighbours_A": {"Cu": [1.96, 1.96, 1.96, 1.97, 1.97, 1.97]}, "next_atom_beyond_those_A": 3.13, "Voronoi_volume_A3": 7.6, "Bader_charge_e": -1.17}, "over_the_lowest_form_eV": {"r²SCAN": 0.0}}, {"form": "B", "O": {"neighbours_A": {"Cu": [1.85, 1.85, 1.85, 1.85]}, "next_atom_beyond_those_A": 2.99, "Voronoi_volume_A3": 9.1, "Bader_charge_e": -1.09}, "over_the_lowest_form_eV": {"r²SCAN": 0.46}}], "lowest_form_over_the_lowest_state_of_O_here_eV": {"r²SCAN": 0.0, "PBEsol": 0.0, "RPBE": 0.0}, "main_hops": [{"hop": 1, "between_forms": ["A", "B"], "atoms_that_move_A": [["O", 1.54]], "O_at_the_top": {"neighbours_A": {"Cu": [1.84, 1.84, 1.85, 2.1]}, "next_atom_beyond_those_A": 2.49, "Voronoi_volume_A3": 8.6, "Bader_charge_e": -1.1}, "top_over_its_two_ends_eV": {"r²SCAN": [0.59, 0.14]}, "top_over_the_lowest_form_eV": {"r²SCAN": 0.59}}], "lowest_route_in_any_direction": {"hops_in_a_repeat": 2, "repeat_A": 2.53, "highest_hop": 1, "migration_barrier_eV": {"r²SCAN": 0.59, "PBEsol": 0.57, "RPBE": 0.47}}}], "at_the_interface": [{"defect": "O on a site", "searched": {"PET-MAD": {"starts": 28, "forms": 13}, "r²SCAN": {"forms": 3}}, "forms": [{"form": "A", "O": {"height_A": -0.46, "neighbours_A": {"Al": [1.77], "Cu": [1.88, 1.97, 2.0]}, "next_atom_beyond_those_A": 2.56, "Voronoi_volume_A3": 10.3, "from_the_nearest_Cu_site_A": 1.42, "Bader_charge_e": -1.33}, "over_the_lowest_form_eV": {"r²SCAN": 0.0}}]}, {"defect": "O as an interstitial", "searched": {"PET-MAD": {"starts": 97, "forms": 23, "paths": 55}, "r²SCAN": {"forms": 3, "paths": 3, "further_tops_looked_at": 2}}, "forms": [{"form": "A", "O": {"height_A": -0.47, "neighbours_A": {"Al": [1.74], "Cu": [1.94, 1.94, 1.94]}, "next_atom_beyond_those_A": 2.81, "Voronoi_volume_A3": 10.1, "Bader_charge_e": -1.37}, "over_the_lowest_form_eV": {"r²SCAN": 0.0}}, {"form": "B", "O": {"height_A": -0.46, "neighbours_A": {"Al": [1.75], "Cu": [1.91, 1.98, 1.98]}, "next_atom_beyond_those_A": 2.66, "Voronoi_volume_A3": 10.6, "Bader_charge_e": -1.35}, "over_the_lowest_form_eV": {"r²SCAN": 0.15}}, {"form": "C", "O": {"height_A": -0.42, "neighbours_A": {"Al": [1.78], "Cu": [1.91, 1.96, 2.09]}, "next_atom_beyond_those_A": 2.39, "Voronoi_volume_A3": 9.9, "Bader_charge_e": -1.35}, "over_the_lowest_form_eV": {"r²SCAN": 0.31}}], "lowest_form_over_the_lowest_state_of_O_here_eV": {"r²SCAN": 0.0, "PBEsol": 0.0, "RPBE": 0.0}, "main_hops": [{"hop": 1, "between_forms": ["B", "C"], "atoms_that_move_A": [["O", 0.81]], "O_at_the_top": {"height_A": -0.44, "neighbours_A": {"Al": [1.76], "Cu": [1.89, 1.94]}, "next_atom_beyond_those_A": 2.39, "Voronoi_volume_A3": 10.3, "Bader_charge_e": -1.35}, "top_over_its_two_ends_eV": {"r²SCAN": [0.19, 0.03]}, "top_over_the_lowest_form_eV": {"r²SCAN": 0.34}}, {"hop": 2, "between_forms": ["A", "B"], "atoms_that_move_A": [["O", 4.11]], "O_at_the_top": {"height_A": -0.47, "neighbours_A": {"Cu": [1.89, 1.94, 1.99, 2.09]}, "next_atom_beyond_those_A": 2.57, "Voronoi_volume_A3": 10.5, "Bader_charge_e": -1.11}, "top_over_its_two_ends_eV": {"r²SCAN": [1.96, 1.81]}, "top_over_the_lowest_form_eV": {"r²SCAN": 1.96}}, {"hop": 3, "between_forms": ["C", "C"], "atoms_that_move_A": [["O", 3.35]], "O_at_the_top": {"height_A": -0.57, "neighbours_A": {"Cu": [1.86, 1.87, 1.92, 1.98]}, "next_atom_beyond_those_A": 2.59, "Voronoi_volume_A3": 10.4, "Bader_charge_e": -1.11}, "top_over_its_two_ends_eV": {"r²SCAN": [1.71, 1.71]}, "top_over_the_lowest_form_eV": {"r²SCAN": 2.02}}], "lowest_route_along_[-101]": {"hops_in_a_repeat": 5, "repeat_A": {"[-101]": 8.85, "[1-21]": 2.19}, "highest_hop": 3, "migration_barrier_eV": {"r²SCAN": 2.02, "PBEsol": 1.73, "RPBE": 1.91}}, "lowest_route_along_[1-21]": {"hops_in_a_repeat": 5, "repeat_A": {"[-101]": 8.85, "[1-21]": 2.19}, "highest_hop": 3, "migration_barrier_eV": {"r²SCAN": 2.02, "PBEsol": 1.73, "RPBE": 1.91}}}], "result": {"in the perfect crystal": {"carried_in_r²SCAN_by": "O as an interstitial", "activation_energy_eV": {"r²SCAN": 0.59, "PBEsol": 0.57, "RPBE": 0.47}}, "along [-101]": {"carried_in_r²SCAN_by": "O as an interstitial", "activation_energy_eV": {"r²SCAN": 2.02, "PBEsol": 1.73, "RPBE": 1.91}}, "along [1-21]": {"carried_in_r²SCAN_by": "O as an interstitial", "activation_energy_eV": {"r²SCAN": 2.02, "PBEsol": 1.73, "RPBE": 1.91}}, "segregation_energy_eV_negative_if_bound": {"r²SCAN": -2.83, "PBEsol": -2.57, "RPBE": -2.77}, "easiest_top_over_the_lowest_state_in_the_perfect_crystal_eV": {"r²SCAN": -0.81, "PBEsol": -0.84, "RPBE": -0.86}, "easiest_direction_less_the_perfect_crystal_eV": {"r²SCAN": 1.42, "PBEsol": 1.16, "RPBE": 1.44}, "agreement": "The methods agree on the sign. In r²SCAN, PBEsol and RPBE the activation energy is higher along the interface. They span 0.28 eV, or 19% of the largest.", "with_the_segregation_energy_counted": {"about": "That difference plus the segregation energy is the change in the activation energy of the flux of O, while it's dilute and in equilibrium with the perfect crystal. A strongly bound one soon fills its sites, and then gains less.", "easiest_direction_less_the_perfect_crystal_eV": {"r²SCAN": -1.41, "PBEsol": -1.42, "RPBE": -1.33}, "agreement": "The methods agree on the sign. In r²SCAN, PBEsol and RPBE that flux has a lower activation energy along the interface. They span 0.09 eV, or 6% of the largest."}, "log10_rates": {"about": "The common logarithm of (kT/h) exp(−E/kT), per second, with that activation energy as E. The prefactor is assumed, and entropies and correlation are left out, so it may be off by a few powers of ten.", "at_100_C": {"easiest direction": {"r²SCAN": -14.4, "PBEsol": -10.5, "RPBE": -12.9, "spread": 3.9}, "perfect crystal": {"r²SCAN": 4.9, "PBEsol": 5.2, "RPBE": 6.5, "spread": 1.6}}, "at_400_C": {"easiest direction": {"r²SCAN": -2.0, "PBEsol": 0.2, "RPBE": -1.2, "spread": 2.2}, "perfect crystal": {"r²SCAN": 8.7, "PBEsol": 8.9, "RPBE": 9.6, "spread": 0.9}}}}, "structures": {"of": "O as an interstitial, at the interface, relaxed in r²SCAN", "cell_A": [[8.8491, 2.1896, 0.0], [-6.3208, 6.5688, 0.0], [0.0, 0.0, 25.072]], "interface_at_z_A": 12.54, "symbols": "Cu Cu Cu Cu Cu Cu Cu Cu Cu Cu Cu Cu Cu O O O O O O O O O O O O Al Al Al Al Cu Cu Cu Cu Cu Cu Cu Cu Cu Cu Cu Cu Cu Cu Cu Cu Cu Cu Cu Cu Cu Cu Cu Cu Cu Cu Cu Cu Cu Cu Cu Cu Cu Cu Cu Cu Cu Cu Cu Cu Cu Cu Cu Cu Cu Cu Cu Cu Cu Cu Cu Cu Cu Cu Cu Cu Cu Cu Cu Cu Cu Cu Cu Cu Cu Cu Cu Cu Cu Cu Cu Cu Cu Cu Cu Cu Cu Cu Al Al Al Al O O O O O O O O O O O O Al Al Al Al Al Al Al Al O O O O O O O O O O O O Al Al Al Al Al Al Al Al O O O O O O O O O O O O Al Al Al Al Al Al Al Al Cu Cu Cu Cu O", "lowest_form_A": [[3.82, 5.11, 23.73], [2.57, 7.31, 23.79], [7.57, 2.88, 23.79], [-2.49, 2.88, 23.58], [-3.76, 5.08, 23.58], [1.24, 0.76, 23.79], [0.01, 2.96, 23.58], [-1.26, 5.11, 23.91], [-2.58, 7.28, 23.58], [2.52, 2.94, 23.73], [1.28, 5.16, 23.58], [-0.04, 7.29, 23.58], [5.05, 2.9, 23.73], [1.09, 8.31, 20.95], [-5.21, 5.55, 20.95], [0.33, 1.47, 20.95], [4.24, 5.03, 20.96], [-2.05, 2.28, 20.99], [-2.84, 4.76, 20.97], [-3.32, 7.21, 20.99], [-0.78, 6.64, 20.97], [4.77, 2.58, 20.96], [-0.18, 3.92, 20.97], [2.38, 3.34, 20.96], [1.58, 5.84, 20.99], [3.16, 6.22, 21.51], [6.34, 2.92, 21.51], [-1.26, 5.11, 21.52], [1.89, 1.81, 21.51], [5.07, 4.37, 0.65], [3.82, 6.57, 0.67], [-6.32, 6.57, 0.72], [-1.25, 2.21, 0.64], [-2.56, 4.34, 0.68], [-3.77, 6.54, 0.64], [1.25, 2.21, 0.67], [0.05, 4.37, 0.68], [-1.28, 6.61, 0.68], [3.78, 2.18, 0.65], [2.53, 4.39, 0.65], [1.24, 6.57, 0.64], [6.31, 2.16, 0.68], [6.33, 3.64, 2.7], [5.05, 5.82, 2.72], [-5.05, 5.83, 2.72], [0.0, 1.46, 2.72], [-1.26, 3.65, 2.71], [-2.52, 5.83, 2.71], [2.52, 1.45, 2.7], [1.28, 3.64, 2.72], [-0.01, 5.83, 2.71], [5.05, 1.46, 2.72], [3.79, 3.64, 2.7], [2.52, 5.84, 2.7], [1.26, 8.02, 2.72], [-2.52, 2.91, 4.76], [-3.79, 5.1, 4.77], [1.27, 0.72, 4.77], [-0.0, 2.92, 4.76], [-1.26, 5.1, 4.78], [-2.53, 7.29, 4.76], [2.53, 2.91, 4.76], [1.26, 5.11, 4.76], [-0.0, 7.29, 4.76], [5.05, 2.92, 4.76], [3.79, 5.1, 4.76], [2.52, 7.29, 4.77], [7.58, 2.92, 4.77], [-1.27, 2.19, 6.84], [-2.54, 4.38, 6.82], [-3.79, 6.56, 6.83], [1.27, 2.18, 6.8], [-0.0, 4.37, 6.83], [-1.26, 6.56, 6.82], [3.78, 2.18, 6.81], [2.53, 4.38, 6.81], [1.25, 6.56, 6.83], [6.32, 2.19, 6.8], [5.06, 4.36, 6.81], [3.78, 6.56, 6.8], [-6.32, 6.56, 6.81], [0.02, 1.44, 8.85], [-1.3, 3.66, 8.9], [-2.49, 5.85, 8.9], [2.53, 1.44, 8.9], [1.29, 3.64, 8.83], [-0.01, 5.78, 8.9], [5.04, 1.47, 8.83], [3.79, 3.64, 8.85], [2.51, 5.83, 8.9], [1.26, 8.04, 8.85], [6.32, 3.65, 8.9], [5.04, 5.8, 8.83], [-5.08, 5.81, 8.85], [1.39, 0.72, 10.94], [0.06, 2.96, 10.77], [-1.27, 5.1, 11.19], [-2.49, 7.3, 11.06], [2.53, 2.93, 10.93], [1.25, 5.06, 11.06], [-0.08, 7.31, 10.77], [5.04, 2.9, 10.93], [3.8, 5.09, 10.92], [2.46, 7.18, 10.94], [7.52, 3.02, 10.94], [-2.56, 2.94, 11.06], [-3.78, 5.02, 10.77], [4.44, 1.1, 13.66], [1.26, 4.36, 13.66], [-6.32, 6.57, 13.81], [5.67, 5.48, 13.66], [0.21, 5.51, 14.42], [-2.35, 6.18, 14.42], [-1.65, 3.63, 14.42], [3.37, 2.28, 14.34], [0.75, 2.84, 14.29], [-4.73, 6.9, 14.37], [-4.23, 4.5, 14.29], [2.02, 7.21, 14.37], [2.82, 4.7, 14.34], [-1.08, 1.21, 14.37], [5.19, 3.97, 14.34], [-0.31, 7.98, 14.29], [-1.26, 5.11, 15.35], [1.89, 1.84, 15.29], [3.17, 6.2, 15.29], [6.31, 2.91, 15.29], [-0.65, 2.55, 15.64], [-3.78, 5.85, 15.64], [3.79, 3.65, 15.63], [0.64, 6.92, 15.64], [6.7, 4.27, 16.56], [0.52, 1.48, 16.54], [-0.29, 4.08, 16.57], [3.56, 7.56, 16.54], [-2.65, 4.78, 16.57], [2.88, 0.82, 16.56], [2.28, 3.19, 16.54], [4.94, 2.57, 16.54], [4.15, 5.18, 16.54], [-0.86, 6.47, 16.57], [1.8, 5.86, 16.56], [7.3, 1.89, 16.54], [-6.32, 6.57, 17.46], [-3.16, 3.28, 17.47], [-1.89, 7.66, 17.47], [1.26, 4.38, 17.47], [-1.26, 5.11, 17.93], [1.9, 1.82, 17.9], [3.16, 6.2, 17.9], [6.32, 2.92, 17.9], [0.86, 3.01, 18.76], [-1.78, 3.61, 18.78], [-0.98, 1.04, 18.76], [-2.3, 6.3, 18.78], [-4.93, 6.89, 18.76], [-4.14, 4.32, 18.76], [5.28, 4.11, 18.77], [2.65, 4.7, 18.77], [3.45, 2.13, 18.77], [2.12, 7.39, 18.76], [-0.51, 7.99, 18.76], [0.29, 5.41, 18.78], [-0.63, 2.55, 19.8], [-3.79, 5.84, 19.8], [3.79, 3.65, 19.81], [0.64, 6.93, 19.8], [-6.32, 6.57, 20.02], [5.68, 5.48, 20.04], [4.43, 1.1, 20.04], [1.27, 4.37, 20.04], [0.66, 6.68, 12.83], [3.79, 3.65, 12.84], [-3.58, 5.98, 12.83], [-0.86, 2.66, 12.83], [-0.0, -0.01, 12.07]], "top_of_the_easiest_route_A": [[3.82, 5.11, 23.73], [2.57, 7.31, 23.79], [7.57, 2.88, 23.79], [-2.49, 2.88, 23.58], [-3.76, 5.08, 23.58], [1.24, 0.76, 23.79], [0.01, 2.96, 23.58], [-1.26, 5.11, 23.91], [-2.58, 7.28, 23.58], [2.52, 2.94, 23.73], [1.28, 5.16, 23.58], [-0.04, 7.29, 23.58], [5.05, 2.9, 23.73], [1.09, 8.31, 20.95], [-5.21, 5.55, 20.95], [0.33, 1.47, 20.95], [4.24, 5.03, 20.96], [-2.05, 2.28, 20.99], [-2.84, 4.76, 20.97], [-3.32, 7.21, 20.99], [-0.78, 6.64, 20.97], [4.77, 2.58, 20.96], [-0.18, 3.92, 20.97], [2.38, 3.34, 20.96], [1.58, 5.84, 20.99], [3.16, 6.22, 21.51], [6.34, 2.92, 21.51], [-1.26, 5.11, 21.52], [1.89, 1.81, 21.51], [5.06, 4.36, 0.65], [3.8, 6.56, 0.68], [-6.33, 6.56, 0.72], [-1.26, 2.2, 0.64], [-2.57, 4.33, 0.67], [-3.79, 6.53, 0.64], [1.24, 2.2, 0.68], [0.04, 4.36, 0.68], [-1.3, 6.6, 0.68], [3.76, 2.17, 0.65], [2.52, 4.38, 0.65], [1.22, 6.56, 0.64], [6.3, 2.15, 0.68], [6.3, 3.62, 2.7], [5.03, 5.8, 2.73], [-5.08, 5.81, 2.72], [-0.03, 1.44, 2.72], [-1.29, 3.63, 2.7], [-2.55, 5.81, 2.7], [2.5, 1.43, 2.7], [1.25, 3.63, 2.73], [-0.03, 5.82, 2.7], [5.03, 1.45, 2.73], [3.77, 3.62, 2.7], [2.5, 5.82, 2.7], [1.24, 8.0, 2.72], [-2.56, 2.88, 4.76], [-3.83, 5.08, 4.76], [1.22, 0.7, 4.77], [-0.04, 2.89, 4.77], [-1.3, 5.08, 4.77], [-2.57, 7.26, 4.76], [2.49, 2.89, 4.77], [1.22, 5.08, 4.76], [-0.04, 7.26, 4.76], [5.01, 2.89, 4.77], [3.75, 5.07, 4.77], [2.49, 7.26, 4.78], [7.54, 2.88, 4.77], [-1.32, 2.13, 6.83], [-2.59, 4.33, 6.8], [-3.85, 6.53, 6.83], [1.21, 2.15, 6.82], [-0.06, 4.33, 6.81], [-1.32, 6.53, 6.81], [3.72, 2.15, 6.82], [2.48, 4.35, 6.83], [1.21, 6.52, 6.84], [6.26, 2.14, 6.81], [5.01, 4.32, 6.83], [3.74, 6.52, 6.83], [-6.38, 6.52, 6.82], [-0.05, 1.38, 8.86], [-1.36, 3.58, 8.84], [-2.6, 5.79, 8.85], [2.43, 1.41, 8.92], [1.23, 3.62, 8.86], [-0.08, 5.76, 8.86], [4.95, 1.41, 8.84], [3.73, 3.59, 8.86], [2.46, 5.81, 8.93], [1.21, 8.0, 8.87], [6.26, 3.56, 8.93], [5.0, 5.75, 8.86], [-5.14, 5.79, 8.88], [1.18, 0.65, 11.09], [-0.02, 2.87, 10.75], [-1.52, 4.91, 10.92], [-2.65, 7.26, 11.01], [2.45, 2.87, 10.98], [1.26, 5.0, 11.08], [-0.1, 7.35, 10.78], [4.96, 2.83, 10.94], [3.72, 5.04, 10.93], [2.48, 7.28, 11.0], [7.57, 2.88, 11.06], [-2.65, 2.79, 11.07], [-3.91, 4.97, 10.81], [4.45, 1.11, 13.67], [1.27, 4.36, 13.72], [-6.28, 6.62, 13.63], [5.69, 5.49, 13.66], [0.27, 5.54, 14.48], [-2.35, 6.16, 14.35], [-1.6, 3.62, 14.34], [3.38, 2.28, 14.36], [0.76, 2.83, 14.31], [-4.75, 6.92, 14.37], [-4.22, 4.49, 14.31], [2.09, 7.3, 14.36], [2.83, 4.72, 14.35], [-1.05, 1.17, 14.38], [5.21, 3.97, 14.35], [-0.31, 7.99, 14.33], [-1.25, 5.11, 15.31], [1.9, 1.84, 15.31], [3.19, 6.21, 15.3], [6.32, 2.91, 15.3], [-0.63, 2.55, 15.63], [-3.77, 5.85, 15.63], [3.81, 3.66, 15.64], [0.64, 6.93, 15.66], [6.72, 4.28, 16.55], [0.53, 1.49, 16.55], [-0.28, 4.08, 16.57], [3.57, 7.57, 16.54], [-2.63, 4.77, 16.54], [2.89, 0.81, 16.55], [2.29, 3.2, 16.55], [4.95, 2.58, 16.55], [4.16, 5.19, 16.55], [-0.87, 6.47, 16.57], [1.81, 5.88, 16.57], [7.31, 1.9, 16.55], [-6.31, 6.57, 17.46], [-3.15, 3.29, 17.47], [-1.89, 7.67, 17.47], [1.27, 4.39, 17.47], [-1.26, 5.11, 17.92], [1.9, 1.83, 17.91], [3.17, 6.2, 17.91], [6.32, 2.92, 17.91], [0.86, 3.02, 18.76], [-1.77, 3.61, 18.77], [-0.97, 1.04, 18.76], [-2.3, 6.3, 18.77], [-4.93, 6.9, 18.76], [-4.13, 4.32, 18.76], [5.28, 4.11, 18.77], [2.65, 4.71, 18.77], [3.45, 2.13, 18.77], [2.12, 7.4, 18.76], [-0.51, 7.99, 18.77], [0.29, 5.42, 18.77], [-0.63, 2.56, 19.8], [-3.79, 5.84, 19.8], [3.8, 3.65, 19.81], [0.64, 6.93, 19.8], [-6.32, 6.57, 20.02], [5.68, 5.48, 20.04], [4.43, 1.1, 20.04], [1.27, 4.37, 20.04], [0.96, 6.86, 12.91], [3.79, 3.64, 12.86], [-3.76, 6.04, 12.83], [-0.87, 2.42, 12.82], [-0.29, 5.86, 11.96]]}, "run_times": ["search for forms and paths on the learned potential PET-MAD, 13 runs (108 to 176 atoms): 1 to 363 s each on 8 vCPUs (AMD EPYC, AMD EPYC 9755, Intel Xeon).", "search for forms and paths on the learned potential PET-MAD, 2 runs (175 to 176 atoms): 28 to 2,504 s each on 16 vCPUs (AMD EPYC 9755, Intel Xeon).", "force constants on the learned potential PET-MAD, from which DFT's optimiser starts, 7 runs (175 to 176 atoms): 50 to 110 s each on 8 vCPUs (AMD EPYC, AMD EPYC 9755, Intel Xeon).", "r²SCAN relaxations of forms, paths and saddles in the DFT code, 8 runs (175 to 176 atoms): 14 to 81 s each on one H100.", "r²SCAN single point, with a search for lower electronic states, in the DFT code, 11 runs (108 to 176 atoms): 37 to 59 s each on one H100.", "PBEsol stresses of the perfect crystal, for its lattice, in the DFT code (1 atoms): 4 s on 16 vCPUs (AMD EPYC).", "PBEsol single point, with a search for lower electronic states, in the DFT code, 7 runs (108 to 176 atoms): 23 to 36 s each on one H100.", "RPBE stresses of the perfect crystal, for its lattice, in the DFT code (1 atoms): 5 s on 16 vCPUs (AMD EPYC).", "RPBE single point, with a search for lower electronic states, in the DFT code, 7 runs (108 to 176 atoms): 26 to 35 s each on one H100.", "r²SCAN relaxations of forms, paths and saddles in the DFT code (176 atoms): 440 s on 16 vCPUs (AMD EPYC).", "r²SCAN single point, with a search for lower electronic states, in the DFT code, 2 runs (108 to 175 atoms): 441 to 861 s each on 16 vCPUs (AMD EPYC).", "PBEsol single point, with a search for lower electronic states, in the DFT code, 2 runs (108 to 175 atoms): 281 to 433 s each on 16 vCPUs (AMD EPYC).", "RPBE single point, with a search for lower electronic states, in the DFT code, 2 runs (108 to 175 atoms): 298 to 489 s each on 16 vCPUs (AMD EPYC).", "r²SCAN relaxations of forms, paths and saddles in the DFT code, 4 runs (108 to 109 atoms): 211 to 590 s each on 8 vCPUs (AMD EPYC, Intel Xeon)."]}